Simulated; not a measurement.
{"material": "I-42d ZnSnAs₂(101) on I4/mmm Ba₂ZnN₂(110)", "family": "junctions of semiconductors and insulators", "design": {"substrate": "Ba2ZnN2", "film": "ZnSnAs2", "fit": 1}, "method": "One abrupt interface between two stoichiometric slabs in vacuum, at 0 K, with the film strained to the substrate. Indices are on the axes of each space group's standard setting. Each crystal was relaxed beforehand in r²SCAN+rVV10 in VASP. The learned potential PET-MAD ranked its faces and endings, and with D3 chose the arrangement, and but for magnetic metals and some other magnets set the film's thinning and inner displacements and each slab's far face, which DFT holds as they are. r²SCAN+rVV10 in our DFT code (PAW, 480 eV, dipole correction) relaxed up to 6 Å on each side of the interface, and the same atoms of each slab alone, for up to three pairs of endings. The values are those of the pair with the highest work of separation less the cost of its two cuts, which is the potential's less what the bare slabs gain in DFT. Band edges are those of the unstrained bulk crystals in HSE06, plus any spin–orbit shift from r²SCAN in VASP, lined up by the atoms' potentials in each slab's middle, and followed to the interface along any field there.", "check_against_measurements": {"summary": "The valence offsets were compared with published measurements on 103 pairs, whatever face was measured, and the conduction offsets on 40, many of them derived from measured gaps. They were 0.91 and 0.93 eV off (root mean square). Half of the valence offsets were within 0.38 eV, but 19 missed by over 1 eV, and the worst by 3.9 eV. Sorted afterwards, those with a face that is said to be made neutral by a partly filled plane, or with a warning of a field, did no better than predicting no change, and those with a gap of over 6 eV were about 1.2 eV off. The work and the dipole are unchecked. About a fifth of the library was added after this comparison: most of its magnets, ordered alloys and semimetals, every crystal of over 24 atoms, and those with Pr, Nd or a noble gas.", "properties": {"valence offset": {"bar": "missed, with a mean error in a change of 0.92 eV, against a bar of 0.35 and 1.76 for predicting no change", "least_change_taken_as_resolved": "0.95 eV"}, "conduction offset": {"bar": "missed, with a mean error in a change of 0.70 eV, against a bar of 0.35 and 1.42 for predicting no change", "least_change_taken_as_resolved": "0.95 eV"}}}, "known_limit": "Our DFT code often warns that a k-mesh, which is shifted off Γ, lacks the crystal's symmetry. For 107 bulk crystals with that warning, the HSE06 gaps were within 0.1 eV of VASP's. Its effect on the slabs is untested.", "warnings": ["Nothing tests how far the two crystals would react in time, or whether this interface could be grown. Other faces, endings or oxygen contents can give very different values."], "caution": "Some of these results are doubtful; see the notes after them.", "substrate": {"formula": "Ba2ZnN2", "space_group": "I4/mmm", "lattice_lengths_A": [4.146, 4.146, 12.914], "face": "(110)", "cells_in_the_ending": 1, "outer_planes_before_relaxing": "Ba₂ZnN₂, Ba₂ZnN₂ at 2.9 Å", "on_the_relaxed_bare_face": "each element's outermost atom lies at a depth of 0.0 Å for Ba, 0.0 Å for Zn and 0.1 Å for N", "hse06_gap_eV": 1.18, "r2scan_rvv10_gap_without_spin_orbit_coupling_eV": 0.67, "spin_orbit_coupling_included": true, "bare_ionisation_energy_eV": 3.31, "bare_electron_affinity_eV": 2.12}, "film": {"formula": "ZnSnAs2", "space_group": "I-42d", "lattice_lengths_A": [5.851, 5.851, 11.709], "face": "(101)", "cells_in_the_ending": 2, "outer_planes_before_relaxing": "Zn, As at 0.7 Å, Zn at 1.3 Å, As₂ at 1.8 Å", "on_the_relaxed_bare_face": "each element's outermost atom lies at a depth of 0.0 Å for As, 0.6 Å for Zn and 2.2 Å for Sn", "note": "The lattice lengths are the unstrained crystal's, and the bare levels the strained film's.", "hse06_gap_eV": 0.64, "r2scan_rvv10_gap_without_spin_orbit_coupling_eV": 0.35, "spin_orbit_coupling_included": true, "bare_ionisation_energy_eV": 5.01, "bare_electron_affinity_eV": 4.37}, "fit": "2 cells of ZnSnAs₂(101) on 2 of Ba₂ZnN₂(110), with [010] along [1-10], in 75.7 Å² and 160 atoms; the film is strained by +0.2% and −1.3% in the plane and +0.4% along its normal", "values": {"valence_offset_eV": 0.55, "conduction_offset_eV": 0.01, "work_of_separation_J_per_m2": 0.91, "shortest_distance_across_A": 1.91, "interface_dipole_eV": 2.26, "alignment": "between types I and II, as the two conduction edges are nearly level"}, "standard_errors": {}, "definitions": {"valence_offset_eV": "The film's valence edge less the substrate's.", "conduction_offset_eV": "The film's conduction edge less the substrate's.", "work_of_separation_J_per_m2": "The energy to part the interface into two relaxed slabs, with the film still strained.", "shortest_distance_across_A": "The shortest distance between an atom of the substrate and one of the film.", "interface_dipole_eV": "How far joining raises the film's levels against the substrate's, from where a common vacuum level puts them."}, "search": ["the learned potential PET-MAD, with D3's dispersion, relaxed 32 placings, and has a work of separation of 0.91 J/m² for this one", "Ba₂ZnN₂ ends, before relaxing and in one cell of its face, in Ba₂ZnN₂, Ba₂ZnN₂ at 2.9 Å", "ZnSnAs₂(101) is made neutral by a partly filled outer plane, and ends, before relaxing and in 2 cells of its face, in Zn, As at 0.7 Å, Zn at 1.3 Å, As₂ at 1.8 Å"], "other_endings": [], "bonding": "shortest distance across 1.91 Å (As–N, the film's atom first); contacts within 1.17 times their covalent radii and 0.7 Å of both atoms' shortest: As–N 1.3 per nm² at 1.91 Å, Zn–N 1.3 per nm² at 1.98 Å, As–Ba 5.3 per nm² at 3.37–3.54 Å, Zn–Ba 1.3 per nm² at 3.40 Å, Sn–Ba 2.6 per nm² at 3.90–3.94 Å", "structure": {"cell_A": [[5.863, 0.0, 0.0], [0.0, 12.914, 0.0], [0.0, 0.0, 64.0]], "symbols": "Ba Ba Zn N N Ba Ba Zn N N Ba Ba Zn N N Ba Ba Zn N N Ba Ba Zn N N Ba Ba Zn N N Ba Ba Zn N N Ba Ba Zn N N Ba Ba Zn N N Ba Ba Zn N N Ba Ba Zn N N Ba Ba Zn N N Ba Ba Zn N N Ba Ba Zn N N Ba Ba Zn N N Ba Ba Zn N N Zn As Zn As As Sn Sn As As Sn Sn As As Zn Zn As As Zn Zn As As Sn Sn As As Sn Sn As As Zn Zn As As Zn Zn As As Sn Sn As As Sn Sn As As Zn Zn As As Zn Zn As As Sn Sn As As Sn Sn As As Zn Zn As As Zn Zn As As Sn Sn As As Sn Sn As As Zn As Zn", "substrate_atoms": 80, "positions_from_the_learned_potential_A": [[2.93, 4.37, 7.76], [0.0, 2.09, 7.76], [2.92, 12.91, 7.78], [2.93, 1.81, 7.9], [5.84, 4.64, 7.9], [5.86, 4.46, 10.67], [2.93, 2.0, 10.67], [5.86, 0.0, 10.58], [5.86, 1.82, 10.57], [2.92, 4.64, 10.58], [2.93, 4.45, 13.59], [5.86, 2.01, 13.59], [2.93, 0.0, 13.59], [2.93, 1.82, 13.59], [0.0, 4.63, 13.59], [0.0, 4.45, 16.52], [2.93, 2.01, 16.52], [0.0, 0.0, 16.52], [0.0, 1.82, 16.52], [2.93, 4.63, 16.52], [2.93, 4.45, 19.45], [5.86, 2.01, 19.45], [2.93, 0.0, 19.45], [2.93, 1.82, 19.45], [0.0, 4.63, 19.45], [0.0, 4.45, 22.38], [2.93, 2.01, 22.38], [0.0, 0.0, 22.38], [0.0, 1.82, 22.38], [2.93, 4.63, 22.38], [2.96, 4.36, 25.3], [0.03, 2.03, 25.29], [2.95, 12.88, 25.3], [2.95, 1.76, 25.19], [0.01, 4.7, 25.33], [0.09, 4.32, 28.24], [3.09, 2.2, 28.68], [0.05, 0.03, 28.28], [5.85, 1.79, 27.95], [2.9, 4.64, 27.99], [0.0, 10.82, 7.76], [2.93, 8.55, 7.76], [5.85, 6.45, 7.78], [5.86, 8.27, 7.9], [2.91, 11.09, 7.9], [2.93, 10.92, 10.67], [5.86, 8.46, 10.67], [2.93, 6.46, 10.58], [2.93, 8.28, 10.57], [5.85, 11.09, 10.58], [0.0, 10.91, 13.59], [2.93, 8.46, 13.59], [0.0, 6.46, 13.59], [0.0, 8.28, 13.59], [2.93, 11.09, 13.59], [2.93, 10.91, 16.52], [5.86, 8.46, 16.52], [2.93, 6.46, 16.52], [2.93, 8.28, 16.52], [0.0, 11.09, 16.52], [0.0, 10.91, 19.45], [2.93, 8.46, 19.45], [0.0, 6.46, 19.45], [0.0, 8.28, 19.45], [2.93, 11.09, 19.45], [2.93, 10.91, 22.38], [5.86, 8.46, 22.38], [2.93, 6.46, 22.38], [2.93, 8.28, 22.38], [0.0, 11.09, 22.38], [0.02, 10.95, 25.28], [2.9, 8.45, 25.29], [5.85, 6.51, 25.38], [5.82, 8.35, 25.47], [2.95, 11.05, 25.39], [3.02, 11.15, 28.12], [5.71, 8.47, 28.18], [2.9, 6.4, 28.22], [2.88, 8.27, 28.24], [0.03, 11.08, 28.43], [3.72, 3.57, 55.67], [5.38, 2.06, 56.24], [4.13, 0.42, 54.96], [2.1, 5.05, 54.86], [5.31, 11.2, 54.96], [0.73, 2.92, 54.1], [3.99, 9.43, 53.64], [5.37, 7.29, 53.62], [2.36, 0.97, 53.39], [3.66, 5.48, 52.78], [0.77, 11.93, 52.8], [5.15, 3.47, 51.97], [2.14, 9.87, 51.92], [3.7, 1.59, 51.43], [0.65, 7.94, 51.51], [2.06, 6.09, 50.78], [5.02, 12.54, 50.8], [0.74, 4.14, 50.14], [3.67, 10.6, 50.14], [2.22, 2.28, 49.6], [5.15, 8.73, 49.6], [0.75, 0.27, 48.83], [3.68, 6.73, 48.83], [5.29, 4.79, 48.17], [2.36, 11.25, 48.17], [3.68, 2.85, 47.51], [0.75, 9.31, 47.51], [5.15, 0.85, 46.73], [2.22, 7.3, 46.73], [3.67, 11.89, 46.2], [0.74, 5.43, 46.2], [2.08, 3.5, 45.54], [5.01, 9.95, 45.54], [0.74, 1.56, 44.89], [3.67, 8.02, 44.89], [2.22, 12.61, 44.35], [5.15, 6.15, 44.35], [0.75, 10.6, 43.58], [3.68, 4.15, 43.58], [5.29, 2.21, 42.91], [2.36, 8.67, 42.91], [3.68, 0.27, 42.26], [0.75, 6.73, 42.26], [5.15, 11.18, 41.48], [2.22, 4.72, 41.48], [3.67, 9.31, 40.94], [0.74, 2.85, 40.94], [2.08, 0.92, 40.29], [5.01, 7.37, 40.29], [0.74, 11.9, 39.63], [3.67, 5.44, 39.63], [2.22, 10.03, 39.09], [5.15, 3.57, 39.09], [0.75, 8.02, 38.32], [3.68, 1.57, 38.32], [5.29, 12.54, 37.66], [2.36, 6.09, 37.66], [3.68, 10.61, 37.0], [0.75, 4.15, 37.0], [5.15, 8.6, 36.23], [2.22, 2.14, 36.23], [3.67, 6.73, 35.69], [0.74, 0.27, 35.69], [2.1, 11.26, 35.04], [4.96, 4.74, 35.07], [0.76, 9.37, 34.41], [3.64, 2.76, 34.32], [2.16, 7.42, 33.85], [5.2, 0.96, 33.85], [0.88, 5.13, 33.21], [3.61, 12.01, 33.03], [5.39, 10.1, 32.4], [2.44, 3.36, 32.25], [3.98, 7.95, 32.03], [0.38, 1.75, 31.51], [5.06, 5.73, 31.18], [2.19, 12.71, 30.96], [0.54, 11.0, 30.33], [2.46, 8.74, 30.02], [1.11, 7.08, 31.0]], "relaxed_positions_A": [[2.93, 4.37, 7.76], [0.0, 2.09, 7.76], [2.92, 12.91, 7.78], [2.93, 1.81, 7.9], [5.84, 4.64, 7.9], [5.86, 4.46, 10.67], [2.93, 2.0, 10.67], [5.86, 0.0, 10.58], [5.86, 1.82, 10.57], [2.92, 4.64, 10.58], [2.93, 4.45, 13.59], [5.86, 2.01, 13.59], [2.93, 0.0, 13.59], [2.93, 1.82, 13.59], [0.0, 4.63, 13.59], [0.0, 4.45, 16.52], [2.93, 2.01, 16.52], [0.0, 0.0, 16.52], [0.0, 1.82, 16.52], [2.93, 4.63, 16.52], [2.93, 4.45, 19.45], [5.86, 2.01, 19.45], [2.93, 0.0, 19.45], [2.93, 1.82, 19.45], [0.0, 4.63, 19.45], [0.0, 4.45, 22.38], [2.93, 2.01, 22.38], [0.0, 0.0, 22.38], [0.0, 1.82, 22.38], [2.93, 4.63, 22.38], [2.97, 4.32, 25.33], [0.03, 1.99, 25.3], [2.94, 12.84, 25.27], [2.94, 1.71, 25.09], [0.03, 4.68, 25.34], [0.16, 4.33, 28.21], [3.24, 2.3, 29.02], [0.03, 0.04, 28.29], [5.75, 1.79, 27.98], [2.9, 4.66, 28.0], [0.0, 10.82, 7.76], [2.93, 8.55, 7.76], [5.85, 6.45, 7.78], [5.86, 8.27, 7.9], [2.91, 11.09, 7.9], [2.93, 10.92, 10.67], [5.86, 8.46, 10.67], [2.93, 6.46, 10.58], [2.93, 8.28, 10.57], [5.85, 11.09, 10.58], [0.0, 10.91, 13.59], [2.93, 8.46, 13.59], [0.0, 6.46, 13.59], [0.0, 8.28, 13.59], [2.93, 11.09, 13.59], [2.93, 10.91, 16.52], [5.86, 8.46, 16.52], [2.93, 6.46, 16.52], [2.93, 8.28, 16.52], [0.0, 11.09, 16.52], [0.0, 10.91, 19.45], [2.93, 8.46, 19.45], [0.0, 6.46, 19.45], [0.0, 8.28, 19.45], [2.93, 11.09, 19.45], [2.93, 10.91, 22.38], [5.86, 8.46, 22.38], [2.93, 6.46, 22.38], [2.93, 8.28, 22.38], [0.0, 11.09, 22.38], [0.02, 10.93, 25.3], [2.9, 8.41, 25.33], [5.86, 6.49, 25.38], [5.82, 8.32, 25.47], [2.95, 11.01, 25.41], [3.02, 11.18, 28.13], [5.72, 8.45, 28.21], [2.92, 6.42, 28.23], [2.86, 8.29, 28.25], [0.01, 11.08, 28.41], [3.7, 3.58, 55.71], [5.36, 2.08, 56.28], [4.11, 0.44, 55.0], [2.08, 5.06, 54.9], [5.29, 11.21, 55.0], [0.71, 2.93, 54.14], [3.97, 9.44, 53.68], [5.34, 7.3, 53.66], [2.34, 0.99, 53.43], [3.64, 5.5, 52.81], [0.75, 11.94, 52.84], [5.13, 3.48, 52.0], [2.12, 9.88, 51.96], [3.68, 1.6, 51.47], [0.63, 7.95, 51.55], [2.04, 6.1, 50.82], [5.0, 12.55, 50.84], [0.72, 4.16, 50.18], [3.65, 10.61, 50.18], [2.2, 2.29, 49.64], [5.13, 8.75, 49.64], [0.72, 0.28, 48.87], [3.66, 6.74, 48.87], [5.27, 4.8, 48.21], [2.34, 11.26, 48.21], [3.66, 2.86, 47.55], [0.73, 9.32, 47.55], [5.13, 0.86, 46.77], [2.2, 7.31, 46.77], [3.65, 11.9, 46.24], [0.72, 5.44, 46.24], [2.06, 3.51, 45.58], [4.99, 9.97, 45.58], [0.72, 1.58, 44.93], [3.65, 8.03, 44.93], [2.2, 12.62, 44.39], [5.13, 6.16, 44.39], [0.72, 10.62, 43.61], [3.66, 4.16, 43.61], [5.27, 2.22, 42.95], [2.34, 8.68, 42.95], [3.66, 0.28, 42.29], [0.73, 6.74, 42.29], [5.13, 11.19, 41.52], [2.2, 4.73, 41.52], [3.65, 9.32, 40.98], [0.72, 2.86, 40.98], [2.06, 0.93, 40.33], [4.99, 7.39, 40.33], [0.72, 11.91, 39.67], [3.65, 5.45, 39.67], [2.2, 10.04, 39.13], [5.13, 3.58, 39.13], [0.72, 8.04, 38.36], [3.66, 1.58, 38.36], [5.27, 12.56, 37.7], [2.34, 6.1, 37.7], [3.66, 10.62, 37.04], [0.73, 4.16, 37.04], [5.13, 8.61, 36.26], [2.2, 2.15, 36.26], [3.65, 6.74, 35.73], [0.72, 0.28, 35.73], [2.09, 11.28, 35.08], [4.94, 4.74, 35.1], [0.74, 9.4, 34.44], [3.59, 2.77, 34.33], [2.13, 7.42, 33.87], [5.17, 0.98, 33.89], [0.82, 5.16, 33.22], [3.58, 12.01, 33.06], [5.37, 10.11, 32.42], [2.4, 3.4, 32.28], [3.96, 7.95, 32.05], [0.34, 1.79, 31.58], [5.06, 5.76, 31.13], [2.12, 12.71, 30.99], [0.49, 11.0, 30.33], [2.46, 8.8, 30.04], [1.1, 7.18, 31.11]], "largest_force_eV_per_A": 0.06}, "notes_on_the_results": {"warnings": ["ZnSnAs₂'s bare levels, and so the dipole, are those of its partly filled plane, and may be far from a real surface's. So may the line-up, where the crystals hardly bond.", "The joined cell has rearranged, moving an atom of Zn in ZnSnAs₂ by 2.0 Å, and another search could end elsewhere.", "The crystals have begun to react or mix, and the values include that. These atoms have lost at least half of their shortest bonds to their own crystal, and are bonded to the other: 1 Ba of Ba₂ZnN₂ (from N to As)."]}, "run_times": ["structure search with the learned potential PET-MAD and D3 (160 atoms): 239 s on 16 vCPUs (AMD EPYC).", "r²SCAN+rVV10 potentials and edges of a bulk crystal in our DFT code, 2 runs (5 to 8 atoms): 5 to 6 s each on 16 vCPUs (AMD EPYC).", "HSE06 band edges of a bulk crystal in our DFT code, 2 runs (5 to 8 atoms): 9 s each on 16 vCPUs (AMD EPYC, Intel Xeon).", "r²SCAN+rVV10 relaxation of a slab in our DFT code, 3 runs (80 to 160 atoms): 69 to 1,795 s each on 16 vCPUs (AMD EPYC, Intel Xeon).", "r²SCAN+rVV10 single point of a slab in our DFT code, 3 runs (80 to 160 atoms): 36 to 302 s each on 16 vCPUs (AMD EPYC, Intel Xeon)."]}